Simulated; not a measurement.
{"film": "amorphous Ga₂O₃", "defect": "an added N₂ molecule", "method": "Plane-wave PAW DFT in our DFT code, at the one k-point (¼, ¼, ¼) and at the film's own fixed lattice. r²SCAN found the structures, with the middle of a smooth cutoff at 330 eV in the searches and then at 540 eV. HSE06, DD-PBE0 and HISS are single points at those structures, at 510 eV. DD-PBE0 has 1/ε∞ = 0.307 of exact exchange, by the film's calculated ε∞, and HISS is a double range-separated hybrid. An even number of electrons was relaxed without spin, and then tested for a lower magnetic state in r²SCAN, but not in the hybrids. \"HSE06, relaxed\" is no single point, but has each structure converged again in HSE06. At each charge DFT relaxed starting structures about the site. Where a first round of those gave a form of the wanted sort, with an even number of electrons, a learned potential proposed more. The lowest form of that sort was taken, which needn't be the lowest in the cell. Where hops were searched, it then settled, step by step, into any lower minimum that it reaches with its charge kept, either over less than 0.2 eV or, if that minimum is no hop away, by a way no higher than its lowest hop. The film wasn't annealed about it. Only whole, neutral N₂ was searched. The first starts lay within about 3.5 Å of the chosen O, and were followed wherever they relaxed to. No dispersion correction was added, which would lower a molecule's energy in the film. Its turning and rattling are treated as harmonic vibrations, which is crude in a wide void. A hop moves the defect by over 1.5 Å, or changes which anions are bonded to each other. It keeps its charge all the way, and in r²SCAN has a barrier back of at least 0.15 eV. Ways on which the charge leaves for a band weren't aimed at, and don't count. A hop may only cross the void that it's in, and leaving that can take several times as much, so the lowest doesn't show how mobile it is. It starts beside its cell's widest void, so the barriers to leaving that are probably higher than those between narrower places. A hop's barrier is r²SCAN's highest saddle over the start, with no zero-point energy or correction for images. Where it has several, those within 0.1 eV of that one were tested too, and some lower ones, as where its prefactor is large. Its rate adds the waiting time over any of them that lengthens the wait by a quarter or more in some method. An untested one may still be the slowest. A rate is along that one way, and counts no time in any minimum but the start. A hop's end may fall further. A single hop may be undone, so these aren't the activation energies of diffusion. Rates are from harmonic transition-state theory with quantum modes and no thermal expansion, times Skodje and Truhlar's tunnelling factor for a parabolic barrier. A prefactor is one saddle's rate divided by exp(−barrier/kT), so it includes the zero-point energy, which the barrier leaves out. Every method's rate has r²SCAN's prefactor, in which any other mode within 15 cm⁻¹ of zero counts as 15. A hop is a site's lowest of its sort in r²SCAN, even where the defect would sooner ionise. A site has no value where none of that sort was converged, and may have none where its search suggests a lower one, so those that have one needn't be typical. Nor has it one in a method in which the hop is shallow, with a filled level at its start or a counted saddle over the conduction edge or within 0.3 eV of it. Of a site's hops that end with the same sort of bonds among anions, only the lowest counts, and none does where a lower way was left unjoined. Two sites that lead to one form and hop count once. Each quantity is over the sites that have it in all the methods shown, if there are at least four, and a method that lacks over a fifth of its sites isn't shown. Any groups are by the metals about the defect's anion at the start.", "film's_making": "The film is modelled by 8 cubic, periodic and stoichiometric cells of 180 atoms, with no surface and no hydrogen of their own. A learned potential cooled each from a melt, at 10 K/ps from 1,900 to 700 K, at no pressure. r²SCAN relaxed the cells to zero pressure, though a cube keeps a shear stress of about 1 GPa, and aged them: it put a vacancy (neutral, and +2) or a proton at each O, or a hydride beside each metal atom, relaxed, undid that and relaxed again, and kept any form that was over 0.04 eV lower with no O–O or metal–metal bond. A wider search can still find lower ones. A sputtered or ALD film isn't made so, and its structure may differ.", "known_errors": {"hops": "At 14 sites of seven such defects in two compositions, r²SCAN's search was repeated with about twice the starts and paths. Two, of F and Cl in an O's place, found lower starts and hadn't ended. Of the others' 14 lowest barriers, eight stayed within 0.05 eV, and six fell, by 3 to 23%, so a lower hop is often missed. Converged again in cells four times as large, in r²SCAN at the lower cutoff, 13 barriers moved by 0.06 eV (root mean square; 4% of their mean), and one of them by about 20%. Another, which moves 26 atoms, didn't converge there. At the same structures, 94 r²SCAN barriers, none of them O₂'s, differed in VASP by 0.05 eV (root mean square; 4% of their mean), and the oxide ion's by 9%. Against the RPA at the same structures, 131 barriers of F, Cl, N₂ and the oxide ion differed by 8% in r²SCAN, 4% in HSE06, 5% in DD-PBE0 and 14% in HISS (root mean squares, over their mean of 1.3 eV). These defects' prefactors weren't tested, and nor was the harmonic approximation."}, "lab_check": {"hops": "We know of no measured barrier or rate that is surely this defect's, so these values are unchecked."}, "density_g/cm³": 5.26, "sites": "8 in 8 cells, each an O that was chosen beside its cell's widest void", "sites_at_which_a_hop_was_found,_by_charge": {"0": 8}, "the barrier of the lowest hop found at charge 0 (N₂ moves to another place), in eV": {"sites": 7, "mean": {"r²SCAN": 2.86, "HSE06": 2.92, "DD-PBE0": 2.91, "HISS": 2.98, "HSE06, relaxed": 2.92}, "standard_deviation": {"r²SCAN": 0.73, "HSE06": 0.76, "DD-PBE0": 0.75, "HISS": 0.75, "HSE06, relaxed": 0.76}, "least": {"r²SCAN": 2.01, "HSE06": 2.09, "DD-PBE0": 2.16, "HISS": 2.14, "HSE06, relaxed": 2.08}, "most": {"r²SCAN": 3.85, "HSE06": 3.95, "DD-PBE0": 3.97, "HISS": 4.09, "HSE06, relaxed": 3.94}}, "log10 of the rate per second of the lowest hop found at charge 0 (N₂ moves to another place), at 100 °C": {"sites": 7, "mean": {"r²SCAN": -26.6, "HSE06": -27.4, "DD-PBE0": -27.3, "HISS": -28.3, "HSE06, relaxed": -27.4}, "standard_deviation": {"r²SCAN": 10.6, "HSE06": 11.0, "DD-PBE0": 10.8, "HISS": 10.7, "HSE06, relaxed": 11.0}}, "log10 of the rate per second of the lowest hop found at charge 0 (N₂ moves to another place), at 250 °C": {"sites": 7, "mean": {"r²SCAN": -15.5, "HSE06": -16.1, "DD-PBE0": -16.0, "HISS": -16.7, "HSE06, relaxed": -16.0}, "standard_deviation": {"r²SCAN": 7.8, "HSE06": 8.1, "DD-PBE0": 7.9, "HISS": 7.8, "HSE06, relaxed": 8.1}}, "log10 of the rate per second of the lowest hop found at charge 0 (N₂ moves to another place), at 400 °C": {"sites": 7, "mean": {"r²SCAN": -9.3, "HSE06": -9.8, "DD-PBE0": -9.7, "HISS": -10.2, "HSE06, relaxed": -9.8}, "standard_deviation": {"r²SCAN": 6.2, "HSE06": 6.4, "DD-PBE0": 6.3, "HISS": 6.2, "HSE06, relaxed": 6.4}}}